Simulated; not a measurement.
{"series": "Clusters of 3 atoms on bare β-Si₃N₄(0001)", "what_changes": "the metal", "about": "These values are gathered from the members' own records, and the series may have further members that aren't given here. A pair of members is compared in the methods that have both. The methods disagree on it if two put it in opposite orders, each by more than any stated margin, and it's otherwise too close to tell if one is within that margin. Signs are counted likewise. A percentage is null where the mean size is within the margin. Agreement between methods doesn't show that they're right.", "quantities": [{"quantity": "heaped less flat, for the whole cluster (positive if flat is lower), in eV", "methods_and_checks": ["Slab DFT in our DFT code, on the lowest flat and heaped clusters that a search with learned potentials and DFT found. Each semilocal method relaxed those, and any hybrid's or VASP's values are single points. A positive binding is a gain. One that breaks or much stretches a bond of the slab counts as reacted, and is used only where no other was found, or where most clusters react. A cluster is heaped if an atom sits on top of others, or stands over 1.2 Å above one and clearly further from the slab, so an upright one counts. Any other is called flat, and can be tilted, puckered or even three-dimensional. Either may be a saddle. This method missed our own marks against measurements. In r²SCAN+rVV10, dimers' binding on metals had a median error of 47% (0.09 eV; always guessing the measured median gives 34%), too strong in 6 of 14, with the right sign in 10 of 11 changes over 0.1 eV. Lone atoms' binding, nearly all on metals, had a median error of 26% (0.53 eV; always guessing the measured median gives 15%), too strong in 21 of 26, with the right sign in 48 of 62 changes over 0.1 eV. Whether the flat cluster of six is the lower gave the observed wetting in 50 of 59 pairs, and wrongly said 'wets' in 9 and 'does not wet' in 0, while guessing that metals alone are wetted gets 50. No nitride, silica or passivated face was among these. The search can miss a form's lowest cluster, and the slab, its mesh or a sheet's cell can be too small. A search of twice the effort from another seed, on 25 random pairs whose surface mostly stays intact, ended over 0.1 eV lower for 8 of 129 structures and as much higher for 1 (by at most 1.2 eV, or 11% of that one's binding against free atoms). It found 6 forms that the first hadn't, and missed 3. With a denser mesh (and a metal one layer thicker) or a wider sheet, the binding per atom of 12 clusters of four against free atoms moved by at most 0.09 eV (2%). Heaped less flat moved by at most 0.11 eV (10% of its mean size), but for one case whose new search missed the lowest heap, by 2.0 eV."], "members": [{"member": "Ag", "note": "Its flat form's atoms differ in height by 1.0 Å, so that form isn't a level layer.", "r²SCAN+rVV10": 1.26, "PBEsol": 1.24, "rev-vdW-DF2": 1.01}, {"member": "Al", "note": "Its own record lists doubts.", "r²SCAN+rVV10": 2.75, "PBEsol": 2.7, "rev-vdW-DF2": 2.55}, {"member": "Au", "note": "Its flat form's atoms differ in height by 0.8 Å, so that form isn't a level layer. In PBEsol its lone adatom is another, from a wider search.", "r²SCAN+rVV10": 0.85, "PBEsol": 0.8, "rev-vdW-DF2": 0.73}, {"member": "Bi", "r²SCAN+rVV10": 2.75, "PBEsol": 2.62, "rev-vdW-DF2": 2.57}, {"member": "Fe", "note": "Its heaped form reaches 1.7 Å deeper than the flat one, into the surface or a hollow of it, and so isn't a mound on top. Its own record lists doubts.", "r²SCAN+rVV10": 1.08, "PBEsol": 1.36, "rev-vdW-DF2": 1.35}, {"member": "Ir", "r²SCAN+rVV10": 2.14, "PBEsol": 2.0, "rev-vdW-DF2": 2.02}, {"member": "Mg", "note": "Its own record lists doubts.", "r²SCAN+rVV10": 1.13, "PBEsol": 0.77, "rev-vdW-DF2": 0.74}, {"member": "Mn", "note": "Its heaped form reaches 2.4 Å deeper than the flat one, into the surface or a hollow of it, and so isn't a mound on top. Its own record lists doubts.", "r²SCAN+rVV10": 1.28, "rev-vdW-DF2": 1.26}, {"member": "Mo", "note": "Its heaped form reaches 1.7 Å deeper than the flat one, into the surface or a hollow of it, and so isn't a mound on top. Its own record lists doubts.", "r²SCAN+rVV10": 0.69, "PBEsol": 0.38, "rev-vdW-DF2": 0.43}, {"member": "Ni", "note": "Its own record lists doubts.", "r²SCAN+rVV10": 3.58}, {"member": "Re", "note": "Its own record lists doubts.", "r²SCAN+rVV10": 2.07, "PBEsol": 1.68, "rev-vdW-DF2": 1.49}, {"member": "Rh", "note": "Its heaped form reaches 2.3 Å deeper than the flat one, into the surface or a hollow of it, and so isn't a mound on top. Its own record lists doubts.", "r²SCAN+rVV10": 1.83, "PBEsol": 1.52, "rev-vdW-DF2": 1.69}, {"member": "Ru", "note": "Its heaped form reaches 2.1 Å deeper than the flat one, into the surface or a hollow of it, and so isn't a mound on top. Its own record lists doubts.", "r²SCAN+rVV10": 1.81, "PBEsol": 1.52, "rev-vdW-DF2": 1.66}, {"member": "Sn", "note": "Its own record lists doubts.", "r²SCAN+rVV10": 2.89}, {"member": "Ta", "note": "Its own record lists doubts.", "r²SCAN+rVV10": 4.16, "PBEsol": 4.08, "rev-vdW-DF2": 3.81}, {"member": "W", "note": "Its heaped form reaches 1.5 Å deeper than the flat one, into the surface or a hollow of it, and so isn't a mound on top. Its own record lists doubts.", "r²SCAN+rVV10": 0.89, "PBEsol": 0.52, "rev-vdW-DF2": 0.59}, {"member": "Zn", "note": "In PBEsol and rev-vdW-DF2 a structure is from another search. Its own record lists doubts.", "r²SCAN+rVV10": 2.26, "PBEsol": 2.07, "rev-vdW-DF2": 1.98}], "agreement": {"margin": 0.05, "all methods": {"on_each_member's_sign": {"agree": 15, "disagree": 0}, "on_each_pair's_order": {"agree": 94, "disagree": 4, "too_close_to_tell": 7}}, "rev-vdW-DF2 against r²SCAN+rVV10": {"on_each_member's_sign": {"agree": 15, "disagree": 0}, "on_each_pair's_order": {"agree": 94, "disagree": 4, "too_close_to_tell": 7}, "mean_difference": -0.205, "mean_absolute_difference_as_percent_of_the_mean_size": 13.4, "mean_absolute_difference_in_changes_between_members_as_percent_of_their_mean_size": 19.6}, "PBEsol against r²SCAN+rVV10": {"on_each_member's_sign": {"agree": 14, "disagree": 0}, "on_each_pair's_order": {"agree": 85, "disagree": 1, "too_close_to_tell": 5}, "mean_difference": -0.172, "mean_absolute_difference_as_percent_of_the_mean_size": 11.6, "mean_absolute_difference_in_changes_between_members_as_percent_of_their_mean_size": 19.1}}}, {"quantity": "binding per atom, against lone adatoms, in eV", "methods_and_checks": ["Slab DFT in our DFT code, on the lowest flat and heaped clusters that a search with learned potentials and DFT found. Each semilocal method relaxed those, and any hybrid's or VASP's values are single points. A positive binding is a gain. One that breaks or much stretches a bond of the slab counts as reacted, and is used only where no other was found, or where most clusters react. A cluster is heaped if an atom sits on top of others, or stands over 1.2 Å above one and clearly further from the slab, so an upright one counts. Any other is called flat, and can be tilted, puckered or even three-dimensional. Either may be a saddle. This method missed our own marks against measurements. In r²SCAN+rVV10, dimers' binding on metals had a median error of 47% (0.09 eV; always guessing the measured median gives 34%), too strong in 6 of 14, with the right sign in 10 of 11 changes over 0.1 eV. Lone atoms' binding, nearly all on metals, had a median error of 26% (0.53 eV; always guessing the measured median gives 15%), too strong in 21 of 26, with the right sign in 48 of 62 changes over 0.1 eV. Whether the flat cluster of six is the lower gave the observed wetting in 50 of 59 pairs, and wrongly said 'wets' in 9 and 'does not wet' in 0, while guessing that metals alone are wetted gets 50. No nitride, silica or passivated face was among these. The search can miss a form's lowest cluster, and the slab, its mesh or a sheet's cell can be too small. A search of twice the effort from another seed, on 25 random pairs whose surface mostly stays intact, ended over 0.1 eV lower for 8 of 129 structures and as much higher for 1 (by at most 1.2 eV, or 11% of that one's binding against free atoms). It found 6 forms that the first hadn't, and missed 3. With a denser mesh (and a metal one layer thicker) or a wider sheet, the binding per atom of 12 clusters of four against free atoms moved by at most 0.09 eV (2%). Heaped less flat moved by at most 0.11 eV (10% of its mean size), but for one case whose new search missed the lowest heap, by 2.0 eV."], "members": [{"member": "Ag", "note": "Its flat form's atoms differ in height by 1.0 Å, so that form isn't a level layer.", "r²SCAN+rVV10": 0.14, "PBEsol": 0.16, "rev-vdW-DF2": 0.27}, {"member": "Al", "note": "Its own record lists doubts.", "r²SCAN+rVV10": -0.46, "PBEsol": -0.2, "rev-vdW-DF2": -0.09}, {"member": "Au", "note": "Its flat form's atoms differ in height by 0.8 Å, so that form isn't a level layer. In PBEsol its lone adatom is another, from a wider search.", "r²SCAN+rVV10": 0.62, "PBEsol": 0.5, "rev-vdW-DF2": 0.59}, {"member": "Bi", "r²SCAN+rVV10": 0.75, "PBEsol": 0.77, "rev-vdW-DF2": 0.71}, {"member": "Co", "note": "Its own record lists doubts.", "r²SCAN+rVV10": -0.05, "PBEsol": 0.1, "rev-vdW-DF2": 0.14}, {"member": "Cu", "r²SCAN+rVV10": 0.09, "PBEsol": 0.09, "rev-vdW-DF2": 0.18}, {"member": "Fe", "note": "Its heaped form reaches 1.7 Å deeper than the flat one, into the surface or a hollow of it, and so isn't a mound on top. Its own record lists doubts.", "r²SCAN+rVV10": -0.14, "PBEsol": 0.03, "rev-vdW-DF2": 0.05}, {"member": "In", "r²SCAN+rVV10": 0.08, "PBEsol": 0.15, "rev-vdW-DF2": 0.03}, {"member": "Ir", "r²SCAN+rVV10": 0.47, "PBEsol": 0.3, "rev-vdW-DF2": 0.44}, {"member": "Mg", "note": "Its own record lists doubts.", "r²SCAN+rVV10": -0.18, "PBEsol": 0.0, "rev-vdW-DF2": 0.06}, {"member": "Mn", "note": "Its heaped form reaches 2.4 Å deeper than the flat one, into the surface or a hollow of it, and so isn't a mound on top. Its own record lists doubts.", "r²SCAN+rVV10": -0.43, "PBEsol": -0.41, "rev-vdW-DF2": -0.32}, {"member": "Mo", "note": "Its heaped form reaches 1.7 Å deeper than the flat one, into the surface or a hollow of it, and so isn't a mound on top. Its own record lists doubts.", "r²SCAN+rVV10": 0.04, "PBEsol": 0.2, "rev-vdW-DF2": 0.22}, {"member": "Nb", "note": "Its own record lists doubts.", "r²SCAN+rVV10": -0.45, "PBEsol": -0.4, "rev-vdW-DF2": -0.37}, {"member": "Ni", "note": "Its own record lists doubts.", "r²SCAN+rVV10": 0.12, "PBEsol": -0.08, "rev-vdW-DF2": 0.05}, {"member": "Pd", "note": "Its own record lists doubts.", "r²SCAN+rVV10": 0.08, "PBEsol": -0.09, "rev-vdW-DF2": 0.03}, {"member": "Pt", "note": "Its own record lists doubts.", "r²SCAN+rVV10": 0.29, "PBEsol": 0.05, "rev-vdW-DF2": 0.2}, {"member": "Re", "note": "Its own record lists doubts.", "r²SCAN+rVV10": 0.82, "PBEsol": 0.96, "rev-vdW-DF2": 1.01}, {"member": "Rh", "note": "Its heaped form reaches 2.3 Å deeper than the flat one, into the surface or a hollow of it, and so isn't a mound on top. Its own record lists doubts.", "r²SCAN+rVV10": 0.26, "PBEsol": 0.14, "rev-vdW-DF2": 0.24}, {"member": "Ru", "note": "Its heaped form reaches 2.1 Å deeper than the flat one, into the surface or a hollow of it, and so isn't a mound on top. Its own record lists doubts.", "r²SCAN+rVV10": 0.35, "PBEsol": 0.43, "rev-vdW-DF2": 0.49}, {"member": "Sn", "note": "Its own record lists doubts.", "r²SCAN+rVV10": 0.41, "PBEsol": 0.39, "rev-vdW-DF2": 0.32}, {"member": "Ta", "note": "Its own record lists doubts.", "r²SCAN+rVV10": -0.67, "PBEsol": -0.73, "rev-vdW-DF2": -0.64}, {"member": "Ti", "note": "The surface reacts, and a lower structure may well have been missed.", "r²SCAN+rVV10": -0.37, "PBEsol": -0.35, "rev-vdW-DF2": -0.49}, {"member": "W", "note": "Its heaped form reaches 1.5 Å deeper than the flat one, into the surface or a hollow of it, and so isn't a mound on top. Its own record lists doubts.", "r²SCAN+rVV10": 0.13, "PBEsol": 0.19, "rev-vdW-DF2": 0.24}, {"member": "Zn", "note": "In PBEsol and rev-vdW-DF2 a structure is from another search. Its own record lists doubts.", "r²SCAN+rVV10": 0.44, "PBEsol": 0.52, "rev-vdW-DF2": 0.38}], "agreement": {"margin": 0.04, "all methods": {"on_each_member's_sign": {"agree": 17, "disagree": 5, "too_close_to_tell": 2}, "on_each_pair's_order": {"agree": 221, "disagree": 25, "too_close_to_tell": 30}}, "PBEsol against r²SCAN+rVV10": {"on_each_member's_sign": {"agree": 18, "disagree": 3, "too_close_to_tell": 3}, "on_each_pair's_order": {"agree": 227, "disagree": 18, "too_close_to_tell": 31}, "mean_difference": 0.0158, "mean_absolute_difference_as_percent_of_the_mean_size": 32.9, "mean_absolute_difference_in_changes_between_members_as_percent_of_their_mean_size": 33.6}, "rev-vdW-DF2 against r²SCAN+rVV10": {"on_each_member's_sign": {"agree": 18, "disagree": 3, "too_close_to_tell": 3}, "on_each_pair's_order": {"agree": 231, "disagree": 11, "too_close_to_tell": 34}, "mean_difference": 0.0583, "mean_absolute_difference_as_percent_of_the_mean_size": 34.4, "mean_absolute_difference_in_changes_between_members_as_percent_of_their_mean_size": 32.1}}}, {"quantity": "energy per atom over the bulk metal, in eV", "methods_and_checks": ["Slab DFT in our DFT code, on the lowest flat and heaped clusters that a search with learned potentials and DFT found. Each semilocal method relaxed those, and any hybrid's or VASP's values are single points. A positive binding is a gain. One that breaks or much stretches a bond of the slab counts as reacted, and is used only where no other was found, or where most clusters react. A cluster is heaped if an atom sits on top of others, or stands over 1.2 Å above one and clearly further from the slab, so an upright one counts. Any other is called flat, and can be tilted, puckered or even three-dimensional. Either may be a saddle. This method missed our own marks against measurements. In r²SCAN+rVV10, dimers' binding on metals had a median error of 47% (0.09 eV; always guessing the measured median gives 34%), too strong in 6 of 14, with the right sign in 10 of 11 changes over 0.1 eV. Lone atoms' binding, nearly all on metals, had a median error of 26% (0.53 eV; always guessing the measured median gives 15%), too strong in 21 of 26, with the right sign in 48 of 62 changes over 0.1 eV. Whether the flat cluster of six is the lower gave the observed wetting in 50 of 59 pairs, and wrongly said 'wets' in 9 and 'does not wet' in 0, while guessing that metals alone are wetted gets 50. No nitride, silica or passivated face was among these. The search can miss a form's lowest cluster, and the slab, its mesh or a sheet's cell can be too small. A search of twice the effort from another seed, on 25 random pairs whose surface mostly stays intact, ended over 0.1 eV lower for 8 of 129 structures and as much higher for 1 (by at most 1.2 eV, or 11% of that one's binding against free atoms). It found 6 forms that the first hadn't, and missed 3. With a denser mesh (and a metal one layer thicker) or a wider sheet, the binding per atom of 12 clusters of four against free atoms moved by at most 0.09 eV (2%). Heaped less flat moved by at most 0.11 eV (10% of its mean size), but for one case whose new search missed the lowest heap, by 2.0 eV."], "members": [{"member": "Ag", "note": "Its flat form's atoms differ in height by 1.0 Å, so that form isn't a level layer.", "r²SCAN+rVV10": 0.52, "PBEsol": 0.5, "rev-vdW-DF2": 0.43}, {"member": "Al", "note": "Its own record lists doubts.", "r²SCAN+rVV10": -0.99, "PBEsol": -0.86, "rev-vdW-DF2": -1.05}, {"member": "Au", "note": "Its flat form's atoms differ in height by 0.8 Å, so that form isn't a level layer. In PBEsol its lone adatom is another, from a wider search.", "r²SCAN+rVV10": 0.41, "PBEsol": 0.38, "rev-vdW-DF2": 0.3}, {"member": "Co", "note": "Its own record lists doubts.", "r²SCAN+rVV10": 0.35, "PBEsol": 0.6, "rev-vdW-DF2": 0.51}, {"member": "Cu", "r²SCAN+rVV10": 0.37, "PBEsol": 0.38, "rev-vdW-DF2": 0.3}, {"member": "Fe", "note": "Its heaped form reaches 1.7 Å deeper than the flat one, into the surface or a hollow of it, and so isn't a mound on top. Its own record lists doubts.", "r²SCAN+rVV10": 0.2, "PBEsol": 0.48, "rev-vdW-DF2": 0.37}, {"member": "Ir", "r²SCAN+rVV10": 1.1, "PBEsol": 1.21, "rev-vdW-DF2": 1.06}, {"member": "Mg", "note": "Its own record lists doubts.", "r²SCAN+rVV10": -1.63, "PBEsol": -1.44, "rev-vdW-DF2": -1.56}, {"member": "Mo", "note": "Its heaped form reaches 1.7 Å deeper than the flat one, into the surface or a hollow of it, and so isn't a mound on top. Its own record lists doubts.", "r²SCAN+rVV10": 0.84, "PBEsol": 0.91, "rev-vdW-DF2": 0.85}, {"member": "Nb", "note": "Its own record lists doubts.", "r²SCAN+rVV10": 0.25, "PBEsol": 0.38, "rev-vdW-DF2": 0.29}, {"member": "Ni", "note": "Its own record lists doubts.", "r²SCAN+rVV10": 0.26, "PBEsol": 0.42, "rev-vdW-DF2": 0.29}, {"member": "Pd", "note": "Its own record lists doubts.", "r²SCAN+rVV10": 0.03, "PBEsol": 0.01, "rev-vdW-DF2": -0.05}, {"member": "Pt", "note": "Its own record lists doubts.", "r²SCAN+rVV10": 0.23, "PBEsol": 0.27, "rev-vdW-DF2": 0.17}, {"member": "Re", "note": "Its own record lists doubts.", "r²SCAN+rVV10": 1.39, "PBEsol": 1.49, "rev-vdW-DF2": 1.39}, {"member": "Rh", "note": "Its heaped form reaches 2.3 Å deeper than the flat one, into the surface or a hollow of it, and so isn't a mound on top. Its own record lists doubts.", "r²SCAN+rVV10": 0.48, "PBEsol": 0.66, "rev-vdW-DF2": 0.54}, {"member": "Ru", "note": "Its heaped form reaches 2.1 Å deeper than the flat one, into the surface or a hollow of it, and so isn't a mound on top. Its own record lists doubts.", "r²SCAN+rVV10": 1.0, "PBEsol": 1.21, "rev-vdW-DF2": 1.1}, {"member": "Ta", "note": "Its own record lists doubts.", "r²SCAN+rVV10": 0.63, "PBEsol": 0.71, "rev-vdW-DF2": 0.59}, {"member": "Ti", "note": "The surface reacts, and a lower structure may well have been missed.", "r²SCAN+rVV10": -1.94, "PBEsol": -1.86, "rev-vdW-DF2": -1.91}, {"member": "W", "note": "Its heaped form reaches 1.5 Å deeper than the flat one, into the surface or a hollow of it, and so isn't a mound on top. Its own record lists doubts.", "r²SCAN+rVV10": 1.53, "PBEsol": 1.53, "rev-vdW-DF2": 1.43}, {"member": "Zn", "note": "In PBEsol and rev-vdW-DF2 a structure is from another search. Its own record lists doubts.", "r²SCAN+rVV10": -0.64, "PBEsol": -0.61, "rev-vdW-DF2": -0.67}], "agreement": {"margin": 0.04, "all methods": {"on_each_member's_sign": {"agree": 19, "disagree": 0, "too_close_to_tell": 1}, "on_each_pair's_order": {"agree": 169, "disagree": 6, "too_close_to_tell": 15}}, "PBEsol against r²SCAN+rVV10": {"on_each_member's_sign": {"agree": 19, "disagree": 0, "too_close_to_tell": 1}, "on_each_pair's_order": {"agree": 170, "disagree": 6, "too_close_to_tell": 14}, "mean_difference": 0.099, "mean_absolute_difference_as_percent_of_the_mean_size": 14.3, "mean_absolute_difference_in_changes_between_members_as_percent_of_their_mean_size": 11.0}, "rev-vdW-DF2 against r²SCAN+rVV10": {"on_each_member's_sign": {"agree": 19, "disagree": 0, "too_close_to_tell": 1}, "on_each_pair's_order": {"agree": 170, "disagree": 6, "too_close_to_tell": 14}, "mean_difference": -0.0005, "mean_absolute_difference_as_percent_of_the_mean_size": 9.1, "mean_absolute_difference_in_changes_between_members_as_percent_of_their_mean_size": 9.7}}}]}